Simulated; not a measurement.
{"formula": "Ac(OH)2Br", "space_group": "P2_1/m", "property": "orbital make-up of the electronic states", "method": {"name": "r²SCAN, with Löwdin's projections of the states", "program": "our DFT code", "known_error": "In our tests on 61 crystals, our DFT code and VASP agreed within 0.05 eV on a centre and 1 point on a share nine times in ten, but another choice of orbitals often changes a share by 10 to 60% of itself, and typically moves a centre by 0.1 eV, or by 0.3 for an early metal's d and 0.7 for a metal's p."}, "notes": ["Our DFT code projects the states on free atoms' orbitals, made orthogonal by Löwdin's method, and our own script averages over energy, so counts and shares are approximate.", "A shell's centre is the mean energy of the middle 80% of its filled states, over all its element's atoms, and its marks are the means around their 10% and 90% points. Its count includes its share of the bonds, so a formally empty shell has one too.", "What a shell has below the lowest energy that is counted, as in the 2s bands of N, O and F, is left out, so its count can be short.", "Energies are from the valence-band top, and states are counted down to −12 eV. A shell may have gaps between its marks, so its centre is a mean and needn't be a level. Weight in a distant band can pull a mark far out, and the centre too.", "The shares of the highest filled and the lowest empty state are means over any states that are degenerate with them. Those within 0.3 eV can differ, since a flatter band nearby can outweigh that state.", "The d shell of Ac is wide enough to take in part of the neighbours' states, so its weight in the filled states can be too high.", "The f shell of Ac is empty in the free atom, so its count is mixed in from other states, and its weight in the filled states depends much on the projection.", "These states are calculated without spin–orbit coupling, which would split Br 4p.", "The remaining notes are on the crystal's structure and ground state.", "The gap in r²SCAN is typically 20 to 30% too narrow, by our tests.", "With spin–orbit coupling a gap in r²SCAN is usually too narrow, so it needn't be nearer the real one than the gap without."], "caution": "Some of these results are doubtful; see the notes after them.", "structure": {"cell": {"a": 6.584, "b": 4.197, "c": 7.353, "beta": 113.93}, "sites": [["Ac", "2e", 0.1876, 0.25, 0.371], ["O", "2e", 0.0731, 0.25, 0.6621], ["O", "2e", 0.604, 0.25, 0.4255], ["H", "2e", 0.1936, 0.25, 0.7928], ["H", "2e", 0.6054, 0.25, 0.2946], ["Br", "2e", 0.7301, 0.25, 0.9427]], "relaxed_in": "r²SCAN", "starting_structure": "a guess, made by putting other elements into another crystal's structure, and relaxing or resizing it with learned potentials"}, "values": {"filled_shells": {"Ac 6d": {"electrons_per_atom": 1.1, "centre_eV": -2.33, "lower_mark_eV": -5.2, "upper_mark_eV": -1.1}, "Ac 5f": {"electrons_per_atom": 0.4, "centre_eV": -1.98, "lower_mark_eV": -5.2, "upper_mark_eV": -0.7}, "O 2p": {"electrons_per_atom": 4.8, "centre_eV": -2.47, "lower_mark_eV": -5.3, "upper_mark_eV": -0.8}, "H 1s": {"electrons_per_atom": 0.3, "centre_eV": -5.17, "lower_mark_eV": -5.5, "upper_mark_eV": -4.4}, "Br 4p": {"electrons_per_atom": 5.4, "centre_eV": -1.08, "lower_mark_eV": -2.1, "upper_mark_eV": -0.4}}, "shares_within_0.3_eV_of_the_valence_band_top_percent": {"Br 4p": 76, "O 2p": 21, "Ac 5f": 1, "Ac 6d": 1, "the rest": 2}, "shares_within_0.3_eV_of_the_conduction_band_bottom_percent": {"H 1s": 15, "Ac 6d": 5, "O 2p": 4, "Ac 5f": 2, "Br 4p": 1, "the rest": 72}, "shares_of_the_highest_filled_state_percent": {"Br 4p": 65, "O 2p": 33, "the rest": 2}, "shares_of_the_lowest_empty_state_percent": {"H 1s": 14, "Ac 6d": 3, "O 2p": 3, "Ac 5f": 2, "the rest": 77}}, "ground_state": {"method": "r²SCAN", "program": "our DFT code", "energy_above_hull_meV_per_atom": 0, "magnetic_order": "none"}, "notes_on_the_results": {"notes": ["The rest of the states lies in shells that aren't named, such as most elements' outer s, or in no orbital, as between the atoms. At the conduction-band bottom it is so large that the named shells are a poor description. Most metals' empty p shells aren't projected on, so their neighbours' counts and shares take in part of that weight."]}, "run_times": {"this_property": ["Our DFT code, r²SCAN single point with density of states (12 atoms, 96 k-points, 1,053-point k-mesh for the density of states): 45 s on 16 vCPUs (Intel Xeon)."]}}